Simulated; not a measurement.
{"formula": "Fr2NaDyI6", "space_group": "Fm-3m", "property": "effective masses", "method": {"name": "r²SCAN+rVV10 without spin–orbit coupling or phonons, as the bare bands' conductivity masses, averaged over each edge's carriers at 300 K", "program": "Our DFT code and BoltzTraP2 26.3.1", "known_error": "We have no test with 4f electrons in the core, and in our tests against HSE06 with spin–orbit coupling, r²SCAN's mean masses were 8% off for the electrons of 12 semiconductors and 13% off for the holes of nine, which were mostly too light."}, "notes": ["The distance to the next band is the least at one k-point, among the states within 0.1 eV of the edge.", "Spin–orbit coupling on its heavy atoms can change the masses markedly.", "Real 4f levels, which are left out, can lie within the gap, and then take the place of a band edge.", "Spin–orbit coupling splits a degenerate valence top, and in our tests on nine cubic crystals made the holes' density-of-states mass 1.8 times lighter.", "The remaining notes are on the crystal's structure and ground state.", "Nearly all the compounds of Fr from which the hull is built are copies of like elements' compounds, so a missing competing phase is likelier than usual.", "Dy is calculated as trivalent, with its 4f electrons held in the core, so their moment and levels are left out. Its PAW file is pslibrary's, regenerated with an added f projector that was set by agreement with VASP.", "The gap in r²SCAN+rVV10 is usually too narrow, but the 4f levels that are left out, above all Pr's and Tb's, can really lie inside a wide gap, and make the real one narrower still.", "With spin–orbit coupling a gap in r²SCAN+rVV10 is usually too narrow, so it needn't be nearer the real one than the gap without.", "The ground state's values with spin–orbit coupling are our DFT code's without it, plus the changes that VASP finds in r²SCAN, since our DFT code can't add it with our PAW files that hold 4f electrons in the core."], "caution": "The crystal's structure or ground state is in some doubt; see the notes after the results.", "values": {"electron_mass_mₑ": 1.3, "electron_density_of_states_mass_mₑ": 4.3, "effective_density_of_conduction_states_at_300_K_per_cm3": 2.2e+20, "conduction_bottom_at": "Γ", "distance_to_the_next_conduction_band_eV": 0.0, "hole_mass_mₑ": 1.3, "hole_density_of_states_mass_mₑ": 5.4, "effective_density_of_valence_states_at_300_K_per_cm3": 3.1e+20, "valence_top_at": "Γ", "distance_to_the_next_valence_band_eV": 0.0}, "structure": {"cell": {"a": 12.125}, "sites": [["Fr", "8c", 0.25, 0.25, 0.25], ["Na", "4a", 0, 0, 0], ["Dy", "4b", 0.5, 0.5, 0.5], ["I", "24e", 0.2534, 0, 0]], "relaxed_in": "r²SCAN+rVV10", "starting_structure": "a guess, made by putting other elements into another crystal's structure, with its cell estimated from like compounds, by learned potentials and a fit to DFT's volumes"}, "ground_state": {"method": "r²SCAN+rVV10", "program": "our DFT code", "energy_above_hull_meV_per_atom": 3, "magnetic_order_without_4f_moments": "none"}, "notes_on_the_results": {"notes": ["Three bands meet at the conduction bottom, to within 5 meV.", "Three bands meet at the valence top, to within 5 meV.", "The remaining notes are on the crystal's structure and ground state.", "The ground state's band edges weren't searched for again with spin–orbit coupling, so its gap with that may be too wide."]}, "run_times": {"this_property": ["Our DFT code, r²SCAN+rVV10 single point with band energies, 2 runs (10 atoms, 3×3×3 k-mesh): 39 s (bands at 10 k-points) and 52 s (bands at 2 k-points) on 4 vCPUs (Intel Xeon).", "Our DFT code, r²SCAN+rVV10 single point with band energies, 5 runs (10 atoms, 3×3×3 k-mesh): from 15 s (bands at 43 k-points) to 70 s (bands at 320 k-points) on 16 vCPUs (Intel Xeon), summing to 3.3 min.", "BoltzTraP2, band interpolation and Boltzmann transport (10 atoms, 9 bands, 235 irreducible k-points): 9 s on 4 vCPUs (Intel Xeon).", "Together these used 60 vCPU-minutes."]}}